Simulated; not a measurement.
{"formula": "Ti6SiBi2", "space_group": "P-62m", "property": "orbital make-up of the electronic states", "method": {"name": "r²SCAN, with Löwdin's projections of the states", "program": "our DFT code", "known_error": "In our tests on 61 crystals, our DFT code and VASP agreed within 0.05 eV on a centre and 1 point on a share nine times in ten, but another choice of orbitals often changes a share by 10 to 60% of itself, and typically moves a centre by 0.1 eV, or by 0.3 for an early metal's d and 0.7 for a metal's p."}, "notes": ["Our DFT code projects the states on free atoms' orbitals, made orthogonal by Löwdin's method, and our own script averages over energy, so counts and shares are approximate.", "A shell's centre is the mean energy of the middle 80% of its filled states, over all its element's atoms, and its marks are the means around their 10% and 90% points. Its count includes its share of the bonds, so a formally empty shell has one too.", "Energies are from the Fermi level, and states are counted down to −17 eV. A shell may have gaps between its marks, so its centre is a mean and needn't be a level. Weight in a distant band can pull a mark far out, and the centre too.", "Densities of states are of both spins, and are converged to about 5%, except beside narrow peaks and in dips. Those at the Fermi level are averaged over about 0.1 eV, so beside a steep edge they take in its tail.", "The rest of the states lies in shells that aren't named, such as most elements' outer s, or in no orbital, as between the atoms. Most metals' empty p shells aren't projected on, so their neighbours' counts and shares take in part of that weight.", "These states are calculated without spin–orbit coupling, which would split Bi 6p."], "caution": "The crystal's structure or ground state is in some doubt; see the notes after the results.", "structure": {"cell": {"a": 7.178, "c": 3.757}, "sites": [["Ti", "3f", 0.3739, 0, 0], ["Ti", "3g", 0.7695, 0, 0.5], ["Si", "1a", 0, 0, 0], ["Bi", "2d", "1/3", "2/3", 0.5]], "relaxed_in": "r²SCAN", "starting_structure": "a guess, made by putting other elements into another crystal's structure, and relaxing or resizing it with learned potentials"}, "values": {"filled_shells": {"Ti 3d": {"electrons_per_atom": 3.0, "centre_eV": -1.65, "lower_mark_eV": -4.3, "upper_mark_eV": -0.5}, "Si 3p": {"electrons_per_atom": 3.2, "centre_eV": -3.36, "lower_mark_eV": -4.9, "upper_mark_eV": -2.4}, "Bi 6s": {"electrons_per_atom": 1.6, "centre_eV": -12.14, "lower_mark_eV": -12.8, "upper_mark_eV": -10.1}, "Bi 6p": {"electrons_per_atom": 3.8, "centre_eV": -3.83, "lower_mark_eV": -5.4, "upper_mark_eV": -2.1}}, "states_at_the_fermi_level_per_eV_per_atom": 0.64, "mean_states_per_eV_per_atom_in_ranges_from_the_fermi_level": {"−1.5 to 0 eV": 1.01, "−0.3 to 0 eV": 0.38, "0 to 0.3 eV": 1.2, "0 to 1.5 eV": 1.24}, "shares_at_the_fermi_level_percent": {"Ti 3d": 92, "Bi 6p": 2, "Si 3p": 1, "the rest": 5}, "states_at_the_fermi_level_per_eV_per_atom_of_its_element": {"Ti 3d": 0.88, "Si 3p": 0.078, "Bi 6s": 0.003, "Bi 6p": 0.047}}, "ground_state": {"method": "r²SCAN", "program": "our DFT code", "energy_above_hull_meV_per_atom": 0, "magnetic_order": "antiferromagnetic", "kind_of_order_is_decided_in_this_method": false}, "notes_on_the_results": {"notes": ["Within 1.5 eV of the Fermi level the density of states, per eV and atom and averaged over about 0.1 eV, is highest (2.28) at −1.30 eV. It stays above half of that from −1.48 to −0.98 eV. Within 1.5 eV of the Fermi level it is lowest (0.19) at −0.30 eV.", "The remaining notes are on the crystal's structure and ground state.", "The magnetic order is undecided, since the lowest states are too close to rank with confidence. Only some starts reach its moments, and DFT often gives such a metal moments that the real one lacks, so this one's may not be real."]}, "run_times": {"this_property": ["Our DFT code, r²SCAN single point with density of states (18 atoms, 6×6×6 k-mesh, 11×11×11 k-mesh for the density of states, spin-polarised): 3.4 min on 16 vCPUs (AMD EPYC)."]}}